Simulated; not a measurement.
{"property": "energy of slip along a plane", "host": "C", "host_structure": "diamond-cubic", "slip": "slip by 1/2[1 -1 0] on (1 1 1), in the shuffle set", "condition": "2×10²⁰ free electrons per cm³", "series": ["The slip by 1/2[1 -1 0] on (1 1 1), in the shuffle set in diamond-cubic C, by free carriers"], "definition": "It's the generalised stacking-fault energy: the excess over the perfect crystal, for each unit of area, as the crystal above a plane slips on that below. Its highest value is the unstable fault energy, and isn't a dislocation's Peierls barrier. On the straight path the atoms and the cell relax only along the normal. Its second half mirrors its first. On the free path they also relax sideways, at right angles to the vector. No atom relaxes along the vector, and the plane keeps its smallest cell, so a lower route may exist. The carriers have a uniform background of opposite charge in place of dopants, in the neutral crystal's lattice. The smearing weakens their binding, and a deep level can draw only on the carriers of this short cell.", "method": "r²SCAN, with plane waves and PAW, in a leaning periodic cell of 22 atoms with no vacuum, and one slip plane in its 23 Å. The learned potential PET-MAD mapped 99 shifts, up to 0.9 Å to either side of the straight path, in the unstrained neutral crystal. Its lowest route gave the free path's starts. The plane waves faded out smoothly about a cutoff of 390 eV, with Gaussian smearing of 0.1 eV, and energies are taken to zero width. It was relaxed on 15×15×1 k-points, and its energy is on 32×32×2. The DFT code's search for lower electronic states ran on each final structure, and included magnetic ones. HSE06, PBEsol and LDA repeated the highest points as single points on r²SCAN's structures, at 390, 390 and 390 eV. The structures were scaled by 0.998 for PBEsol and 0.992 for LDA, which brings the pure host to that functional's own volume. HSE06 took the coarser mesh, and its energies add r²SCAN's change from that to the finer one. There is no spin–orbit coupling, and no vibration or temperature. Neighbours are listed out to 1.88 Å, or to 1.22 times the nearest one's distance if that is more.", "known_errors": "The energy of slip hasn't been checked against measurements. Cells half as long again moved six curves' tops by 0.3% on average. A search on a wider grid, with about four times the points, found no lower unbroken path for any of 20 curves drawn at random. The effect of strain or of carriers hasn't been checked against measurements.", "geometry_r2SCAN": {"vector_in_the_printed_cells_ang": [1.259, -2.18, 0.0], "its_length_ang": 2.517, "gap_between_the_atomic_planes_ang": 1.541}, "straight_path": {"highest_energy_mJ_per_m2": {"r2SCAN": 8948, "HSE06": 9860, "PBEsol": 9398, "LDA": 9710}, "agreement": "The methods agree on the sign. They span 912, or 10% of their mean size.", "its_share_of_the_vector": 0.5, "steepest_slope_r2SCAN_GPa": 128.81, "curve_r2SCAN": {"share_of_the_vector": [0.1, 0.2, 0.3, 0.4, 0.5], "energy_mJ_per_m2": [791, 3047, 6194, 8618, 8948], "restoring_stress_GPa": [62.26, 113.67, 125.09, 39.64, 0.0], "expansion_along_the_normal_ang": [0.01, 0.05, 0.17, 0.5, 0.75], "largest_moment_muB": [0.0, 0.0, 0.0, 0.3, 0.47], "shortest_distance_across_the_plane_ang": ["C–C 1.57", "C–C 1.66", "C–C 1.88", "C–C 2.35", "C–C 2.72"]}, "at_the_highest_point_r2SCAN": {"on_the_coarser_mesh_mJ_per_m2": 8949, "nearest_inequivalent_atoms": [{"element": "C", "height_ang": -5.26, "neighbours_ang": "3 C at 1.541, 1 C at 1.548", "bader_charge_e": 0.0, "moment_muB": -0.01}, {"element": "C", "height_ang": -3.71, "neighbours_ang": "3 C at 1.537, 1 C at 1.548", "bader_charge_e": 0.0, "moment_muB": -0.02}, {"element": "C", "height_ang": -3.21, "neighbours_ang": "3 C at 1.537, 1 C at 1.611", "bader_charge_e": -0.02, "moment_muB": -0.08}, {"element": "C", "height_ang": -1.6, "neighbours_ang": "3 C at 1.506, 1 C at 1.611", "bader_charge_e": 0.05, "moment_muB": -0.07}, {"element": "C", "height_ang": -1.2, "neighbours_ang": "3 C at 1.506", "bader_charge_e": -0.04, "moment_muB": -0.47}], "cell_ang": [[2.517, 0.0, 0.0], [1.259, 2.18, 0.0], [0.629, 0.363, 23.36]], "atoms_ang": ["C 3.776 2.180 0.360", "C 1.259 0.727 0.874", "C 1.259 0.727 2.416", "C 2.517 1.453 2.930", "C 2.517 1.453 4.472", "C 3.776 2.180 4.984", "C 3.776 2.180 6.532", "C 1.259 0.727 7.034", "C 1.259 0.727 8.645", "C 2.517 1.453 9.038", "C 0.629 0.363 11.446", "C 1.888 1.090 11.839", "C 1.888 1.090 13.450", "C 3.146 1.817 13.952", "C 3.146 1.817 15.500", "C 0.629 0.363 16.012", "C 0.629 0.363 17.555", "C 1.888 1.090 18.068", "C 1.888 1.090 19.610", "C 3.146 1.817 20.124", "C 3.146 1.817 21.665", "C 0.629 0.363 22.179"]}}, "free_path": {"highest_energy_mJ_per_m2": {"r2SCAN": 8655, "HSE06": 9521, "PBEsol": 8614, "LDA": 8881}, "agreement": "The methods agree on the sign. They span 907, or 10% of their mean size.", "its_share_of_the_vector": 0.5, "curve_r2SCAN": {"share_of_the_vector": [0.1, 0.2, 0.3, 0.4, 0.46, 0.5, 0.6, 0.7, 0.8, 0.9], "energy_mJ_per_m2": [789, 3022, 6121, 8401, 8627, 8655, 8401, 6121, 3022, 789], "restoring_stress_GPa": [61.93, 112.24, 122.58, 42.74, 6.14, 0.0, -42.75, -122.58, -112.24, -61.93], "expansion_along_the_normal_ang": [0.01, 0.05, 0.16, 0.38, 0.57, 0.59, 0.38, 0.16, 0.05, 0.01], "move_to_the_side_ang": [-0.02, -0.06, -0.12, -0.3, -0.47, -0.52, -0.3, -0.12, -0.06, -0.02], "largest_moment_muB": [0.0, 0.0, 0.0, 0.19, 0.38, 0.39, 0.19, 0.0, 0.0, 0.0], "shortest_distance_across_the_plane_ang": ["C–C 1.57", "C–C 1.66", "C–C 1.87", "C–C 2.24", "C–C 2.54", "C–C 2.62", "C–C 2.24", "C–C 1.87", "C–C 1.66", "C–C 1.57"]}, "at_the_highest_point_r2SCAN": {"on_the_coarser_mesh_mJ_per_m2": 8656, "nearest_inequivalent_atoms": [{"element": "C", "height_ang": -5.18, "neighbours_ang": "3 C at 1.541, 1 C at 1.547", "bader_charge_e": 0.0, "moment_muB": -0.01}, {"element": "C", "height_ang": -3.63, "neighbours_ang": "3 C at 1.538, 1 C at 1.547", "bader_charge_e": 0.0, "moment_muB": -0.02}, {"element": "C", "height_ang": -3.13, "neighbours_ang": "3 C at 1.538, 1 C at 1.603", "bader_charge_e": -0.02, "moment_muB": -0.07}, {"element": "C", "height_ang": -1.52, "neighbours_ang": "3 C at 1.509, 1 C at 1.603", "bader_charge_e": 0.05, "moment_muB": -0.05}, {"element": "C", "height_ang": -1.12, "neighbours_ang": "3 C at 1.509", "bader_charge_e": -0.04, "moment_muB": -0.39}], "cell_ang": [[2.517, 0.0, 0.0], [1.259, 2.18, 0.0], [0.181, 0.105, 23.198]], "atoms_ang": ["C 3.937 2.273 0.450", "C 1.420 0.820 0.964", "C 1.419 0.820 2.505", "C 2.678 1.546 3.019", "C 2.678 1.546 4.561", "C 3.937 2.273 5.074", "C 3.937 2.273 6.621", "C 1.419 0.819 7.124", "C 1.414 0.816 8.727", "C 2.670 1.542 9.132", "C 0.350 0.202 11.369", "C 1.606 0.927 11.774", "C 1.601 0.924 13.377", "C 2.859 1.651 13.880", "C 2.859 1.651 15.427", "C 0.342 0.198 15.940", "C 0.342 0.198 17.482", "C 1.601 0.924 17.996", "C 1.601 0.924 19.537", "C 2.859 1.651 20.051", "C 2.859 1.651 21.593", "C 0.342 0.198 22.107"]}}, "perfect_crystal_r2SCAN": {"space_group": "Fd-3m (227)", "unstrained_cell_to_which_the_indices_refer": {"a_ang": 3.56, "b_ang": 3.56, "c_ang": 3.56, "alpha": 90.0, "beta": 90.0, "gamma": 90.0}, "bulk_modulus_at_fixed_shape_and_sites_GPa": 452, "unstrained_gap_eV": 4.36, "atoms": [{"element": "C", "neighbours_ang": "4 C at 1.541", "bader_charge_e": 0.0}]}, "run_times": ["r²SCAN relaxation of the perfect crystal, in the DFT code (2 atoms): 6 s on 8 vCPUs (AMD EPYC).", "a search of paths of slip on the learned potential PET-MAD (12 atoms): 23 s on 16 vCPUs (AMD EPYC).", "r²SCAN single points of the perfect crystal, in the DFT code (22 atoms): 42 s on 8 vCPUs (AMD EPYC).", "r²SCAN relaxations and single points along a slip, in the DFT code, 4 runs (22 atoms): 821 to 4,081 s each on 16 vCPUs (AMD EPYC 9755, Intel Xeon 6975P-C).", "HSE06 single points on r²SCAN's structures, in the DFT code (22 atoms): 289 s on 16 vCPUs (AMD EPYC 9755).", "PBEsol search for the perfect crystal's volume, in the DFT code (2 atoms): 3 s on 8 vCPUs (AMD EPYC).", "PBEsol single points on r²SCAN's structures, in the DFT code (22 atoms): 193 s on 16 vCPUs (Intel Xeon).", "LDA search for the perfect crystal's volume, in the DFT code (2 atoms): 3 s on 8 vCPUs (AMD EPYC).", "LDA single points on r²SCAN's structures, in the DFT code (22 atoms): 154 s on 16 vCPUs (Intel Xeon)."]}